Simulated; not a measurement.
{"series": "Mg at the Σ3 (111)[1-10] symmetric tilt boundary of bcc metals", "what_changes": "the host", "about": "These values are gathered from the members' own records, and the series may have further members that aren't given here. A pair of members is compared in the methods that have both. The methods disagree on it if two put it in opposite orders, each by more than any stated margin, and it's otherwise too close to tell if one is within that margin. Signs are counted likewise. A percentage is null where the mean size is within the margin. Agreement between methods doesn't show that they're right.", "quantities": [{"quantity": "segregation energy, in eV: the guest's lowest form at the boundary less its lowest in the bulk, so negative where it's bound", "methods_and_checks": ["r²SCAN relaxations, from a learned potential's search, with the other methods as single points on those structures, scaled to their own lattices. They're at 0 K, with one guest in a small periodic cell. In our tests on 14 cases in metals, twice the area moved the lowest segregation energy by 0.04 eV on average (6% of the mean size, and at most 0.20 eV), and the change in the work of separation by 0.05 eV on average (5% of the mean size, and at most 0.39 eV). Harder searches on other potentials found a form over 0.05 eV lower, in the bulk or at the boundary, in none of 40 random cases, and on the faces in 1 of 40. This sort missed its lab check, of segregation energies in metals. Differences between guests' enthalpies in one metal were off by 0.43 eV, or 139% of their measured size. The median of three of our higher-energy boundaries stood for a polycrystal. Ours is the lowest site's energy at 0 K, while a measurement is made hot, and averages over many sites."], "members": [{"member": "Mo", "r²SCAN": -0.64, "PBEsol": -0.5, "RPBE": -0.57}, {"member": "W", "r²SCAN": -0.77, "PBEsol": -0.64, "RPBE": -0.67}], "agreement": {"margin": 0.05, "all methods": {"on_each_member's_sign": {"agree": 2, "disagree": 0}, "on_each_pair's_order": {"agree": 1, "disagree": 0}}, "PBEsol against r²SCAN": {"on_each_member's_sign": {"agree": 2, "disagree": 0}, "on_each_pair's_order": {"agree": 1, "disagree": 0}, "mean_difference": 0.135, "mean_absolute_difference_as_percent_of_the_mean_size": 19.1, "mean_absolute_difference_in_changes_between_members_as_percent_of_their_mean_size": 7.7}, "RPBE against r²SCAN": {"on_each_member's_sign": {"agree": 2, "disagree": 0}, "on_each_pair's_order": {"agree": 1, "disagree": 0}, "mean_difference": 0.085, "mean_absolute_difference_as_percent_of_the_mean_size": 12.1, "mean_absolute_difference_in_changes_between_members_as_percent_of_their_mean_size": 23.1}}}, {"quantity": "change in the ideal work of separation, in eV for each guest, when the boundary is parted into two free faces, with the guest in its lowest form on or just under either face", "methods_and_checks": ["r²SCAN relaxations, from a learned potential's search, with the other methods as single points on those structures, scaled to their own lattices. They're at 0 K, with one guest in a small periodic cell. In our tests on 14 cases in metals, twice the area moved the lowest segregation energy by 0.04 eV on average (6% of the mean size, and at most 0.20 eV), and the change in the work of separation by 0.05 eV on average (5% of the mean size, and at most 0.39 eV). Harder searches on other potentials found a form over 0.05 eV lower, in the bulk or at the boundary, in none of 40 random cases, and on the faces in 1 of 40. This sort passed its lab check, of the sign of a guest's effect on cohesion in metals. Most of those measurements are loose, and the size of the change is unchecked."], "members": [{"member": "Mo", "r²SCAN": -1.14, "PBEsol": -1.34, "RPBE": -1.06}, {"member": "W", "r²SCAN": -1.58, "PBEsol": -1.66, "RPBE": -1.44}], "agreement": {"margin": 0.05, "all methods": {"on_each_member's_sign": {"agree": 2, "disagree": 0}, "on_each_pair's_order": {"agree": 1, "disagree": 0}}, "PBEsol against r²SCAN": {"on_each_member's_sign": {"agree": 2, "disagree": 0}, "on_each_pair's_order": {"agree": 1, "disagree": 0}, "mean_difference": -0.14, "mean_absolute_difference_as_percent_of_the_mean_size": 10.3, "mean_absolute_difference_in_changes_between_members_as_percent_of_their_mean_size": 27.3}, "RPBE against r²SCAN": {"on_each_member's_sign": {"agree": 2, "disagree": 0}, "on_each_pair's_order": {"agree": 1, "disagree": 0}, "mean_difference": 0.11, "mean_absolute_difference_as_percent_of_the_mean_size": 8.1, "mean_absolute_difference_in_changes_between_members_as_percent_of_their_mean_size": 13.6}}}]}